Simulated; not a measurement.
{"series": "The (001) films of TiSi2 (C54), with O on the upper face", "what_changes": "the thickness", "about": "These values are gathered from the members' own records, and the series may have further members that aren't given here. A pair of members is compared in the methods that have both. The methods disagree on it if two put it in opposite orders, each by more than any stated margin, and it's otherwise too close to tell if one is within that margin. Signs are counted likewise. A percentage is null where the mean size is within the margin. Agreement between methods doesn't show that they're right.", "quantities": [{"quantity": "the ballistic conductance per area along [1-10], in 1/(fΩ m²)", "methods_and_checks": ["Plane-wave DFT in VASP, for perfect, free-standing cuts through the crystal, relaxed in r²SCAN, and scaled to each other method's lattice. The cover has one atom in each repeat of the bare film, or 5.1 per nm². It's perfectly ordered, so it changes the bands but scatters nothing. Its atoms lie 4.8 Å apart, in rows that are 4.1 Å apart and run at 0° to [1-10] and 60° to [100]. Sizes are nominal. The ballistic conductance counts the open channels at 300 K, and isn't a resistivity. It hasn't been checked against measurements."], "members": [{"member": "0.64 nm, of Ti3OSi6", "r²SCAN": 0.312, "PBEsol": 0.311, "RPBE": 0.324}, {"member": "1.07 nm, of Ti5OSi10", "note": "Of the bare film. It has moments in r²SCAN, unlike the bulk in these runs. r²SCAN tends to overestimate a metal's moments, so they may be too large or spurious. Of the bare film. The methods differ by over half on the largest moment, which is part of their spread.", "r²SCAN": 0.387, "PBEsol": 0.392, "RPBE": 0.389}, {"member": "1.70 nm, of Ti8OSi16", "r²SCAN": 0.433, "PBEsol": 0.439, "RPBE": 0.432}, {"member": "2.98 nm, of Ti14OSi28", "r²SCAN": 0.471, "PBEsol": 0.47, "RPBE": 0.463}], "agreement": {"margin": 0.02, "all methods": {"on_each_member's_sign": {"agree": 4, "disagree": 0}, "on_each_pair's_order": {"agree": 6, "disagree": 0}}, "PBEsol against r²SCAN": {"on_each_member's_sign": {"agree": 4, "disagree": 0}, "on_each_pair's_order": {"agree": 6, "disagree": 0}, "mean_difference": 0.00225, "mean_absolute_difference_as_percent_of_the_mean_size": 0.8, "mean_absolute_difference_in_changes_between_members_as_percent_of_their_mean_size": 5.2}, "RPBE against r²SCAN": {"on_each_member's_sign": {"agree": 4, "disagree": 0}, "on_each_pair's_order": {"agree": 6, "disagree": 0}, "mean_difference": 0.00125, "mean_absolute_difference_as_percent_of_the_mean_size": 1.4, "mean_absolute_difference_in_changes_between_members_as_percent_of_their_mean_size": 12.0}}}, {"quantity": "the ballistic conductance per area along [100], in 1/(fΩ m²)", "methods_and_checks": ["Plane-wave DFT in VASP, for perfect, free-standing cuts through the crystal, relaxed in r²SCAN, and scaled to each other method's lattice. The cover has one atom in each repeat of the bare film, or 5.1 per nm². It's perfectly ordered, so it changes the bands but scatters nothing. Its atoms lie 4.8 Å apart, in rows that are 4.1 Å apart and run at 0° to [1-10] and 60° to [100]. Sizes are nominal. The ballistic conductance counts the open channels at 300 K, and isn't a resistivity. It hasn't been checked against measurements."], "members": [{"member": "0.64 nm, of Ti3OSi6", "r²SCAN": 0.314, "PBEsol": 0.334, "RPBE": 0.341}, {"member": "1.07 nm, of Ti5OSi10", "note": "Of the bare film. It has moments in r²SCAN, unlike the bulk in these runs. r²SCAN tends to overestimate a metal's moments, so they may be too large or spurious. Of the bare film. The methods differ by over half on the largest moment, which is part of their spread.", "r²SCAN": 0.444, "PBEsol": 0.455, "RPBE": 0.452}, {"member": "1.70 nm, of Ti8OSi16", "r²SCAN": 0.496, "PBEsol": 0.504, "RPBE": 0.498}, {"member": "2.98 nm, of Ti14OSi28", "r²SCAN": 0.547, "PBEsol": 0.546, "RPBE": 0.544}], "agreement": {"margin": 0.02, "all methods": {"on_each_member's_sign": {"agree": 4, "disagree": 0}, "on_each_pair's_order": {"agree": 6, "disagree": 0}}, "PBEsol against r²SCAN": {"on_each_member's_sign": {"agree": 4, "disagree": 0}, "on_each_pair's_order": {"agree": 6, "disagree": 0}, "mean_difference": 0.0095, "mean_absolute_difference_as_percent_of_the_mean_size": 2.2, "mean_absolute_difference_in_changes_between_members_as_percent_of_their_mean_size": 8.8}, "RPBE against r²SCAN": {"on_each_member's_sign": {"agree": 4, "disagree": 0}, "on_each_pair's_order": {"agree": 6, "disagree": 0}, "mean_difference": 0.0085, "mean_absolute_difference_as_percent_of_the_mean_size": 2.2, "mean_absolute_difference_in_changes_between_members_as_percent_of_their_mean_size": 12.8}}}, {"quantity": "the adsorption energy over half a molecule, in eV", "methods_and_checks": ["Plane-wave DFT in VASP, for perfect, free-standing cuts through the crystal, relaxed in r²SCAN, and scaled to each other method's lattice. The cover has one atom in each repeat of the bare film, or 5.1 per nm². It's perfectly ordered, so it changes the bands but scatters nothing. Its atoms lie 4.8 Å apart, in rows that are 4.1 Å apart and run at 0° to [1-10] and 60° to [100]. Sizes are nominal. The ballistic conductance counts the open channels at 300 K, and isn't a resistivity. It hasn't been checked against measurements."], "members": [{"member": "0.64 nm, of Ti3OSi6", "r²SCAN": -3.72, "PBEsol": -3.72, "RPBE": -3.3}, {"member": "1.07 nm, of Ti5OSi10", "note": "Of the bare film. It has moments in r²SCAN, unlike the bulk in these runs. r²SCAN tends to overestimate a metal's moments, so they may be too large or spurious. Of the bare film. The methods differ by over half on the largest moment, which is part of their spread.", "r²SCAN": -3.67, "PBEsol": -3.6, "RPBE": -3.13}, {"member": "1.70 nm, of Ti8OSi16", "r²SCAN": -3.69, "PBEsol": -3.6, "RPBE": -3.15}, {"member": "2.98 nm, of Ti14OSi28", "r²SCAN": -3.67, "PBEsol": -3.59, "RPBE": -3.14}], "agreement": {"margin": 0.03, "all methods": {"on_each_member's_sign": {"agree": 4, "disagree": 0}, "on_each_pair's_order": {"agree": 2, "disagree": 0, "too_close_to_tell": 4}}, "PBEsol against r²SCAN": {"on_each_member's_sign": {"agree": 4, "disagree": 0}, "on_each_pair's_order": {"agree": 2, "disagree": 0, "too_close_to_tell": 4}, "mean_difference": 0.06, "mean_absolute_difference_as_percent_of_the_mean_size": 1.6, "mean_absolute_difference_in_changes_between_members_as_percent_of_their_mean_size": null}, "RPBE against r²SCAN": {"on_each_member's_sign": {"agree": 4, "disagree": 0}, "on_each_pair's_order": {"agree": 2, "disagree": 0, "too_close_to_tell": 4}, "mean_difference": 0.508, "mean_absolute_difference_as_percent_of_the_mean_size": 13.8, "mean_absolute_difference_in_changes_between_members_as_percent_of_their_mean_size": null}}}]}